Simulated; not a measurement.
{"material": "NbB", "structure_type": "space group Cmcm", "space_group": "Cmcm (63)", "method": "Plane-wave PAW DFT in our DFT code, on a perfect, fully ordered crystal. r²SCAN, PBEsol and RPBE each relaxed it at 0 K within its space group, and searched its primitive cell for a lower electronic or magnetic state. Each keeps its own lattice. The main method is r²SCAN, whose lattice and moments any further method takes, with no such search. Spin–orbit coupling is left out unless it's named. The values are thermal means at 295 K over the interpolated bands' Fermi surface, of both spins. ρλ is the resistivity times the mean free path if every state has the same path, and at equal specularity and reflection a lower one usually means that walls and grain boundaries cost less. Its mean is that of the mean conductivity. The ballistic conductance is per area of the named plane. Sheets are counted in the double-zone scheme where the space group sticks bands together. VASP's values are at 0 K, by linear tetrahedra on its own bands. These values have no lab check of their own.", "conventional_cell_by_method": {"r²SCAN": {"a_A": 3.2981, "b_A": 8.745, "c_A": 3.1668}, "PBEsol": {"a_A": 3.2772, "b_A": 8.6899, "c_A": 3.1523}, "RPBE": {"a_A": 3.3194, "b_A": 8.7967, "c_A": 3.1857}}, "primitive_cell_in_r²SCAN": {"vectors_A": [[1.6491, -4.3725, 0.0], [1.6491, 4.3725, 0.0], [0.0, 0.0, 3.1668]], "fractional_sites": [["Nb", 0.8547, 0.1453, 0.25], ["Nb", 0.1453, 0.8547, 0.75], ["B", 0.5583, 0.4417, 0.25], ["B", 0.4417, 0.5583, 0.75]]}, "by_method": {"r²SCAN": {"rho_lambda_1e-16_ohm_m2": {"along a": 19.0, "along b": 12.9, "along c": 12.6, "mean": 14.3}, "ballistic_conductance_1e15_S_m2": {"(001)": 0.574, "(100)": 0.451, "(010)": 0.562, "(110)": 0.465, "(101)": 0.501, "(011)": 0.573, "(111)": 0.506, "mean over all planes": 0.524}, "area_of_both_spins_per_A2": 21.4, "mean_speed_1e5_m_s": 7.02, "states_per_eV_and_atom": 0.228}, "PBEsol": {"rho_lambda_1e-16_ohm_m2": {"along a": 18.5, "along b": 12.6, "along c": 12.3, "mean": 14.0}, "ballistic_conductance_1e15_S_m2": {"(001)": 0.588, "(100)": 0.463, "(010)": 0.575, "(110)": 0.478, "(101)": 0.514, "(011)": 0.587, "(111)": 0.519, "mean over all planes": 0.537}, "area_of_both_spins_per_A2": 21.9, "mean_speed_1e5_m_s": 6.79, "states_per_eV_and_atom": 0.237}, "RPBE": {"rho_lambda_1e-16_ohm_m2": {"along a": 19.2, "along b": 13.0, "along c": 12.6, "mean": 14.4}, "ballistic_conductance_1e15_S_m2": {"(001)": 0.571, "(100)": 0.447, "(010)": 0.558, "(110)": 0.462, "(101)": 0.498, "(011)": 0.571, "(111)": 0.503, "mean over all planes": 0.521}, "area_of_both_spins_per_A2": 21.2, "mean_speed_1e5_m_s": 6.53, "states_per_eV_and_atom": 0.248}, "r²SCAN with spin–orbit coupling": {"rho_lambda_1e-16_ohm_m2": {"along a": 19.3, "along b": 13.1, "along c": 12.8, "mean": 14.6}, "ballistic_conductance_1e15_S_m2": {"(001)": 0.563, "(100)": 0.442, "(010)": 0.553, "(110)": 0.457, "(101)": 0.493, "(011)": 0.563, "(111)": 0.498, "mean over all planes": 0.515}, "area_of_both_spins_per_A2": 21.0, "mean_speed_1e5_m_s": 6.92, "states_per_eV_and_atom": 0.228}, "LAK": {"rho_lambda_1e-16_ohm_m2": {"along a": 19.2, "along b": 13.1, "along c": 12.6, "mean": 14.4}, "ballistic_conductance_1e15_S_m2": {"(001)": 0.57, "(100)": 0.446, "(010)": 0.556, "(110)": 0.46, "(101)": 0.498, "(011)": 0.57, "(111)": 0.503, "mean over all planes": 0.52}, "area_of_both_spins_per_A2": 21.2, "mean_speed_1e5_m_s": 7.07, "states_per_eV_and_atom": 0.225}, "TASK": {"rho_lambda_1e-16_ohm_m2": {"along a": 19.1, "along b": 12.9, "along c": 12.6, "mean": 14.3}, "ballistic_conductance_1e15_S_m2": {"(001)": 0.573, "(100)": 0.449, "(010)": 0.561, "(110)": 0.464, "(101)": 0.5, "(011)": 0.573, "(111)": 0.505, "mean over all planes": 0.523}, "area_of_both_spins_per_A2": 21.3, "mean_speed_1e5_m_s": 7.4, "states_per_eV_and_atom": 0.215}, "HSE06": {"rho_lambda_1e-16_ohm_m2": {"along a": 19.6, "along b": 13.2, "along c": 12.7, "mean": 14.6}, "ballistic_conductance_1e15_S_m2": {"(001)": 0.564, "(100)": 0.439, "(010)": 0.551, "(110)": 0.454, "(101)": 0.492, "(011)": 0.563, "(111)": 0.497, "mean over all planes": 0.514}, "area_of_both_spins_per_A2": 21.0, "mean_speed_1e5_m_s": 7.89, "states_per_eV_and_atom": 0.199}, "r²SCAN in VASP": {"rho_lambda_1e-16_ohm_m2": {"along a": 19.1, "along b": 12.8, "along c": 12.7, "mean": 14.3}, "ballistic_conductance_1e15_S_m2": {"(001)": 0.573, "(100)": 0.45, "(010)": 0.562, "(110)": 0.465, "(101)": 0.489, "(011)": 0.568, "(111)": 0.494, "mean over all planes": 0.523}, "area_of_both_spins_per_A2": 21.3, "mean_speed_1e5_m_s": 6.89, "states_per_eV_and_atom": 0.235}}, "mean_rho_lambda": {"range_across_methods_as_percent_of_their_mean": 4.4, "over_copper's_in_the_same_functional": {"r²SCAN": 2.18, "PBEsol": 2.14, "RPBE": 2.08, "r²SCAN with spin–orbit coupling": 2.21, "LAK": 2.19, "TASK": 2.18, "HSE06": 2.22, "r²SCAN in VASP": 2.18}}, "sheets_in_r²SCAN_at_0_K_with_at_least_1_percent_of_the_area": [{"copies": 1, "form": "open", "percent_of_the_area": 67.0, "mean_speed_1e5_m_s": 6.9}, {"copies": 1, "form": "open", "percent_of_the_area": 32.0, "mean_speed_1e5_m_s": 7.16}], "percent_of_the_projected_states_within_0.1_eV_of_the_Fermi_level_in_r²SCAN": {"Nb s": 1, "Nb p": 1, "Nb d": 88, "B s": 1, "B p": 9}, "run_times": ["r²SCAN relaxation of the crystal, with a search for lower electronic states, in our DFT code (4 atoms): 87 s on 32 vCPUs (Intel Xeon).", "PBEsol relaxation of the crystal, with a search for lower electronic states, in our DFT code (4 atoms): 129 s on 32 vCPUs (Intel Xeon).", "RPBE relaxation of the crystal, with a search for lower electronic states, in our DFT code (4 atoms): 79 s on 32 vCPUs (AMD EPYC).", "r²SCAN Fermi surface, in our DFT code (4 atoms): 39 s on 16 vCPUs (Intel Xeon).", "PBEsol Fermi surface, in our DFT code (4 atoms): 11 s on 16 vCPUs (AMD EPYC).", "RPBE Fermi surface, in our DFT code (4 atoms): 22 s on 16 vCPUs (Intel Xeon).", "r²SCAN with spin–orbit coupling Fermi surface, in our DFT code (4 atoms): 24 s on 16 vCPUs (AMD EPYC).", "LAK Fermi surface, in our DFT code (4 atoms): 22 s on 16 vCPUs (Intel Xeon).", "TASK Fermi surface, in our DFT code (4 atoms): 19 s on 16 vCPUs (Intel Xeon 6975P-C).", "HSE06 Fermi surface, in our DFT code (4 atoms): 19 s on 16 vCPUs (AMD EPYC)."]}